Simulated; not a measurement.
{"series": "Reactions of Ni(tmeda)Cl2 in the gas: insertion at Ni–Cl", "what_changes": "the other molecule", "about": "These values are gathered from the members' own records, and the series may have further members that aren't given here. A pair of members is compared in the methods that have both. The methods disagree on it if two put it in opposite orders, each by more than any stated margin, and it's otherwise too close to tell if one is within that margin. Signs are counted likewise. A percentage is null where the mean size is within the margin. Agreement between methods doesn't show that they're right.", "quantities": [{"quantity": "the reaction's enthalpy at 298 K, in kJ/mol", "methods_and_checks": ["Single points in def2-TZVPD in PySCF, on ωB97X-D3(BJ) structures (or in a few cases ωB97X-V's) that the learned potential OrbMol-v2 proposed, with harmonic thermal terms. Each is one reaction of free molecules in the gas, which was listed by rule, and the pair may react faster in another way. Against measurements on small molecules, ωB97M-V missed three of our five marks. Its reaction enthalpies are off by 7 kJ/mol on average (8%) in 27 cases with no transition metal, which passed, and by 20 (24%) in 14 with one, which missed. Its 16 rates of abstraction are off threefold on average, which passed. Its 12 other rates are off twentyfold, and their changes between like cases by 106%, which missed. The worst are its only two of transition metals: Ti(NMe2)4 with NH3 is ten million times too slow, for no known reason, and Fe(CO)4 with H2, which changes spin, 20,000 times too fast. Its 20 activation energies are off by 7 kJ/mol (42%), which missed. In that order CCSD(T), which lacks that Ti case, is off by 6%, 16%, elevenfold, eightfold and 21%. Four more cases have no calculated rate. Nearly all the rates are of silanes and germanes, and none is of Mo, W, Ru, Rh or Ir, nor of an exchange between centres, a silylation, an addition to an oxo or a transfer of O."], "members": [{"member": "Ni(tmeda)Cl2 + SiCl2 → Ni(SiCl3)(tmeda)Cl (tmeda is tetramethylethylenediamine, C6H16N2) (Ni(tmeda)Cl2 as a triplet) (Ni(SiCl3)(tmeda)Cl as a triplet)", "note": "Its own record has doubts.", "ωB97M-V": -133.5, "PW6B95-D3(BJ)": -141.6, "PBE0-D3(BJ)": -155.6, "r²SCAN-D4": -163.3}, {"member": "Ni(tmeda)Cl2 + SiF2 → Ni(SiClF2)(tmeda)Cl (tmeda is tetramethylethylenediamine, C6H16N2) (Ni(tmeda)Cl2 as a triplet)", "note": "Its own record has doubts.", "ωB97M-V": -121.3, "PW6B95-D3(BJ)": -134.5, "PBE0-D3(BJ)": -139.4, "r²SCAN-D4": -178.4}, {"member": "Ni(tmeda)Cl2 + SiH2 → Ni(SiH2Cl)(tmeda)Cl (tmeda is tetramethylethylenediamine, C6H16N2) (Ni(tmeda)Cl2 as a triplet)", "note": "Its own record has doubts.", "ωB97M-V": -199.3, "PW6B95-D3(BJ)": -216.3, "PBE0-D3(BJ)": -220.5, "r²SCAN-D4": -253.6}], "agreement": {"margin": 4.0, "all methods": {"on_each_member's_sign": {"agree": 3, "disagree": 0}, "on_each_pair's_order": {"agree": 2, "disagree": 1}}, "PW6B95-D3(BJ) against ωB97M-V": {"on_each_member's_sign": {"agree": 3, "disagree": 0}, "on_each_pair's_order": {"agree": 3, "disagree": 0}, "mean_difference": -12.8, "mean_absolute_difference_as_percent_of_the_mean_size": 8.4, "mean_absolute_difference_in_changes_between_members_as_percent_of_their_mean_size": 11.4}, "PBE0-D3(BJ) against ωB97M-V": {"on_each_member's_sign": {"agree": 3, "disagree": 0}, "on_each_pair's_order": {"agree": 3, "disagree": 0}, "mean_difference": -20.5, "mean_absolute_difference_as_percent_of_the_mean_size": 13.5, "mean_absolute_difference_in_changes_between_members_as_percent_of_their_mean_size": 5.1}, "r²SCAN-D4 against ωB97M-V": {"on_each_member's_sign": {"agree": 3, "disagree": 0}, "on_each_pair's_order": {"agree": 2, "disagree": 1}, "mean_difference": -47.1, "mean_absolute_difference_as_percent_of_the_mean_size": 31.1, "mean_absolute_difference_in_changes_between_members_as_percent_of_their_mean_size": 35.0}}}]}